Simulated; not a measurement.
{"material": "Cmcm Ta₃N₅(110) on I4₁/a CaWO₄(001)", "family": "junctions of semiconductors and insulators", "design": {"substrate": "CaWO4", "film": "Ta3N5", "fit": 1}, "method": "One abrupt interface between two stoichiometric slabs in vacuum, at 0 K, with the film strained to the substrate. Indices are on the axes of each space group's standard setting. Each crystal was relaxed beforehand in r²SCAN+rVV10 in VASP. The learned potential PET-MAD ranked its faces and endings, and with D3 chose the arrangement, and but for magnetic metals and some other magnets set the film's thinning and inner displacements and each slab's far face, which DFT holds as they are. r²SCAN+rVV10 in our DFT code (PAW, 480 eV, dipole correction) relaxed up to 6 Å on each side of the interface, and the same atoms of each slab alone, for up to three pairs of endings. The values are those of the pair with the highest work of separation less the cost of its two cuts, which is the potential's less what the bare slabs gain in DFT. Band edges are those of the unstrained bulk crystals in HSE06, plus any spin–orbit shift from r²SCAN in VASP, lined up by the atoms' potentials in each slab's middle, and followed to the interface along any field there.", "check_against_measurements": {"summary": "The valence offsets were compared with published measurements on 103 pairs, whatever face was measured, and the conduction offsets on 40, many of them derived from measured gaps. They were 0.91 and 0.93 eV off (root mean square). Half of the valence offsets were within 0.38 eV, but 19 missed by over 1 eV, and the worst by 3.9 eV. Sorted afterwards, those with a face that is said to be made neutral by a partly filled plane, or with a warning of a field, did no better than predicting no change, and those with a gap of over 6 eV were about 1.2 eV off. The work and the dipole are unchecked. About a fifth of the library was added after this comparison: most of its magnets, ordered alloys and semimetals, every crystal of over 24 atoms, and those with Pr, Nd or a noble gas.", "properties": {"valence offset": {"bar": "missed, with a mean error in a change of 0.92 eV, against a bar of 0.35 and 1.76 for predicting no change", "least_change_taken_as_resolved": "0.95 eV"}, "conduction offset": {"bar": "missed, with a mean error in a change of 0.70 eV, against a bar of 0.35 and 1.42 for predicting no change", "least_change_taken_as_resolved": "0.95 eV"}}}, "known_limit": "Our DFT code often warns that a k-mesh, which is shifted off Γ, lacks the crystal's symmetry. For 107 bulk crystals with that warning, the HSE06 gaps were within 0.1 eV of VASP's. Its effect on the slabs is untested.", "warnings": ["Nothing tests how far the two crystals would react in time, or whether this interface could be grown. Other faces, endings or oxygen contents can give very different values."], "caution": "Some of these results are doubtful; see the notes after them.", "substrate": {"formula": "CaWO4", "space_group": "I4_1/a", "lattice_lengths_A": [5.222, 5.222, 11.258], "face": "(001)", "cells_in_the_ending": 1, "outer_planes_before_relaxing": "O₂, CaW at 1.0 Å, O₂ at 2.0 Å, O₂ at 2.8 Å", "on_the_relaxed_bare_face": "each element's outermost atom lies at a depth of 0.0 Å for O, 1.0 Å for W and 1.0 Å for Ca", "hse06_gap_eV": 5.58, "r2scan_rvv10_gap_without_spin_orbit_coupling_eV": 4.54, "spin_orbit_coupling_included": true, "bare_ionisation_energy_eV": 8.59, "bare_electron_affinity_eV": 3.01}, "film": {"formula": "Ta3N5", "space_group": "Cmcm", "lattice_lengths_A": [3.874, 10.24, 10.272], "face": "(110)", "cells_in_the_ending": 1, "outer_planes_before_relaxing": "N₃, Ta₃ at 0.6 Å, N₂ at 0.9 Å, N₂ at 1.3 Å", "on_the_relaxed_bare_face": "each element's outermost atom lies at a depth of 0.0 Å for N and 0.5 Å for Ta", "note": "The lattice lengths are the unstrained crystal's, and the bare levels the strained film's.", "hse06_gap_eV": 2.24, "r2scan_rvv10_gap_without_spin_orbit_coupling_eV": 1.58, "spin_orbit_coupling_included": true, "bare_ionisation_energy_eV": 6.06, "bare_electron_affinity_eV": 3.82}, "fit": "1 cell of Ta₃N₅(110) on 2 of CaWO₄(001), with [1-10] along [100], in 54.5 Å² and 196 atoms; the film is strained by +1.7% and −4.6% in the plane and +2.0% along its normal", "values": {"valence_offset_eV": 2.87, "conduction_offset_eV": -0.48, "work_of_separation_J_per_m2": 0.95, "shortest_distance_across_A": 2.03, "interface_dipole_eV": 0.34, "alignment": "straddling (type I), with the lower conduction edge in Ta₃N₅ and the higher valence edge in Ta₃N₅"}, "standard_errors": {}, "definitions": {"valence_offset_eV": "The film's valence edge less the substrate's.", "conduction_offset_eV": "The film's conduction edge less the substrate's.", "work_of_separation_J_per_m2": "The energy to part the interface into two relaxed slabs, with the film still strained.", "shortest_distance_across_A": "The shortest distance between an atom of the substrate and one of the film.", "interface_dipole_eV": "How far joining raises the film's levels against the substrate's, from where a common vacuum level puts them."}, "search": ["the learned potential PET-MAD, with D3's dispersion, relaxed 32 placings, and has a work of separation of 0.99 J/m² for this one", "CaWO₄ ends, before relaxing and in one cell of its face, in O₂, CaW at 1.0 Å, O₂ at 2.0 Å, O₂ at 2.8 Å", "Ta₃N₅ ends, before relaxing and in one cell of its face, in N₃, Ta₃ at 0.6 Å, N₂ at 0.9 Å, N₂ at 1.3 Å"], "other_endings": [], "bonding": "shortest distance across 2.03 Å (Ta–O, the film's atom first); contacts within 1.17 times their covalent radii and 0.7 Å of both atoms' shortest: Ta–O 5.5 per nm² at 2.03–2.22 Å, N–W 1.8 per nm² at 2.04 Å, N–Ca 1.8 per nm² at 2.72 Å", "structure": {"cell_A": [[5.222, 0.0, 0.0], [0.0, 10.443, 0.0], [0.0, 0.0, 60.48]], "symbols": "O O Ca W O O O O Ca W O O O O Ca W O O O O Ca W O O O O Ca W O O O O Ca W O O O O Ca W O O O O Ca W O O O O Ca W O O O O Ca W O O O O Ca W O O O O Ca W O O O O Ca W O O O O Ca W O O N N N Ta Ta Ta N N N N Ta Ta Ta N N N N N N Ta Ta Ta N N N N Ta Ta Ta N N N N N N Ta Ta Ta N N N N Ta Ta Ta N N N N N N Ta Ta Ta N N N N Ta Ta Ta N N N N N N Ta Ta Ta N N N N Ta Ta Ta N N N N N N Ta Ta Ta N N N N Ta Ta Ta N N N N N N Ta Ta Ta N N N N Ta Ta Ta N N N", "substrate_atoms": 84, "positions_from_the_learned_potential_A": [[0.89, 4.07, 7.8], [4.33, 1.17, 7.8], [2.61, 2.61, 8.81], [5.22, 0.0, 8.79], [3.93, 4.31, 9.69], [1.29, 0.91, 9.69], [1.25, 3.47, 10.6], [3.97, 1.75, 10.6], [2.61, 0.0, 11.54], [5.22, 2.61, 11.55], [4.4, 3.86, 12.53], [0.82, 1.36, 12.53], [3.43, 1.35, 13.42], [1.79, 3.87, 13.42], [0.0, 0.0, 14.39], [2.61, 2.61, 14.39], [1.35, 1.79, 15.37], [3.87, 3.43, 15.37], [3.87, 0.82, 16.23], [1.35, 4.4, 16.23], [0.0, 2.61, 17.21], [2.61, 0.0, 17.21], [1.79, 1.26, 18.19], [3.43, 3.96, 18.19], [0.82, 3.96, 19.04], [4.4, 1.26, 19.04], [2.61, 2.61, 20.02], [0.0, 0.0, 20.02], [3.96, 4.4, 21.0], [1.26, 0.82, 21.0], [1.29, 3.39, 21.91], [3.98, 1.76, 21.89], [2.65, 0.01, 22.82], [0.02, 2.57, 22.85], [4.36, 3.82, 23.77], [0.8, 1.34, 23.91], [3.39, 1.24, 24.73], [1.8, 3.95, 24.65], [5.07, 10.43, 25.89], [2.7, 2.68, 25.55], [1.54, 2.09, 26.8], [4.04, 3.41, 26.4], [0.89, 9.29, 7.8], [4.33, 6.39, 7.8], [2.61, 7.83, 8.81], [5.22, 5.23, 8.79], [3.93, 9.54, 9.69], [1.29, 6.13, 9.69], [1.25, 8.69, 10.6], [3.97, 6.97, 10.6], [2.61, 5.22, 11.54], [5.22, 7.83, 11.55], [4.4, 9.08, 12.53], [0.82, 6.58, 12.53], [3.43, 6.57, 13.42], [1.79, 9.09, 13.42], [0.0, 5.22, 14.39], [2.61, 7.83, 14.39], [1.35, 7.01, 15.37], [3.87, 8.65, 15.37], [3.87, 6.04, 16.23], [1.35, 9.63, 16.23], [0.0, 7.83, 17.21], [2.61, 5.22, 17.21], [1.79, 6.48, 18.19], [3.43, 9.18, 18.19], [0.82, 9.18, 19.04], [4.4, 6.48, 19.04], [2.61, 7.83, 20.02], [0.0, 5.22, 20.02], [3.96, 9.63, 21.0], [1.26, 6.04, 21.0], [1.29, 8.65, 22.02], [3.9, 7.07, 21.95], [2.59, 5.25, 22.8], [5.19, 7.85, 22.92], [4.42, 9.14, 23.88], [0.75, 6.49, 23.78], [3.52, 6.74, 25.06], [1.2, 8.45, 25.65], [0.0, 5.18, 25.56], [2.57, 7.52, 26.34], [1.58, 6.05, 26.92], [3.24, 9.32, 26.73], [0.72, 2.26, 52.68], [0.73, 5.93, 52.67], [1.43, 9.31, 52.37], [1.54, 4.09, 52.16], [2.03, 7.37, 51.99], [2.03, 0.82, 51.99], [3.06, 2.78, 51.83], [3.06, 5.4, 51.84], [3.91, 0.26, 51.45], [3.91, 7.93, 51.45], [4.63, 6.07, 51.12], [4.63, 2.11, 51.12], [5.19, 9.32, 50.86], [0.44, 4.09, 50.62], [1.15, 0.71, 50.36], [1.15, 7.48, 50.36], [4.5, 2.26, 49.01], [4.5, 5.93, 49.01], [5.18, 9.32, 48.75], [0.3, 4.09, 48.58], [0.88, 7.32, 48.37], [0.87, 0.86, 48.37], [1.67, 2.73, 47.99], [1.68, 5.46, 47.98], [2.57, 0.25, 47.69], [2.56, 7.94, 47.68], [3.36, 6.06, 47.32], [3.36, 2.12, 47.33], [3.92, 9.32, 47.11], [4.28, 4.1, 46.99], [4.97, 0.7, 46.72], [4.97, 7.48, 46.72], [3.2, 2.26, 45.31], [3.19, 5.92, 45.31], [3.89, 9.32, 45.04], [4.24, 4.1, 44.92], [4.8, 7.34, 44.71], [4.8, 0.84, 44.71], [0.38, 2.72, 44.35], [0.38, 5.47, 44.34], [1.26, 0.25, 43.99], [1.26, 7.94, 43.99], [2.06, 6.06, 43.63], [2.05, 2.12, 43.63], [2.62, 9.32, 43.42], [2.97, 4.1, 43.29], [3.67, 0.7, 43.02], [3.66, 7.48, 43.03], [1.89, 2.26, 41.61], [1.88, 5.92, 41.61], [2.58, 9.32, 41.35], [2.93, 4.1, 41.22], [3.5, 7.34, 41.01], [3.49, 0.84, 41.01], [4.29, 2.72, 40.65], [4.29, 5.47, 40.65], [5.17, 0.25, 40.3], [5.17, 7.94, 40.29], [0.75, 6.06, 39.93], [0.74, 2.12, 39.94], [1.31, 9.32, 39.72], [1.66, 4.1, 39.6], [2.36, 0.7, 39.33], [2.35, 7.48, 39.33], [0.58, 2.26, 37.92], [0.58, 5.92, 37.92], [1.27, 9.32, 37.65], [1.62, 4.1, 37.53], [2.19, 7.34, 37.32], [2.18, 0.84, 37.32], [2.98, 2.72, 36.96], [2.98, 5.47, 36.95], [3.87, 0.25, 36.6], [3.86, 7.94, 36.6], [4.66, 6.06, 36.24], [4.66, 2.12, 36.24], [0.0, 9.32, 36.03], [0.35, 4.1, 35.9], [1.05, 0.7, 35.64], [1.05, 7.48, 35.64], [4.49, 2.26, 34.22], [4.49, 5.92, 34.22], [5.19, 9.32, 33.96], [0.32, 4.1, 33.83], [0.88, 7.34, 33.62], [0.88, 0.84, 33.62], [1.68, 2.72, 33.3], [1.68, 5.47, 33.28], [2.55, 0.23, 32.93], [2.57, 7.95, 32.95], [3.36, 6.09, 32.55], [3.35, 2.08, 32.58], [3.95, 9.3, 32.32], [4.26, 4.1, 32.24], [4.97, 0.68, 31.95], [4.99, 7.5, 31.91], [3.14, 2.24, 30.6], [3.14, 5.97, 30.58], [3.84, 9.3, 30.25], [4.21, 4.08, 30.19], [4.82, 7.37, 29.8], [4.84, 0.91, 29.89], [0.39, 2.73, 29.66], [0.3, 5.48, 29.57], [1.2, 0.24, 29.04], [1.19, 8.03, 29.08], [2.09, 5.93, 28.95], [2.15, 2.17, 28.91], [2.7, 9.44, 28.68], [2.8, 4.09, 28.71], [3.62, 0.83, 28.34], [3.51, 7.33, 28.15]], "relaxed_positions_A": [[0.89, 4.07, 7.8], [4.33, 1.17, 7.8], [2.61, 2.61, 8.81], [5.22, 0.0, 8.79], [3.93, 4.31, 9.69], [1.29, 0.91, 9.69], [1.25, 3.47, 10.6], [3.97, 1.75, 10.6], [2.61, 0.0, 11.54], [5.22, 2.61, 11.55], [4.4, 3.86, 12.53], [0.82, 1.36, 12.53], [3.43, 1.35, 13.42], [1.79, 3.87, 13.42], [0.0, 0.0, 14.39], [2.61, 2.61, 14.39], [1.35, 1.79, 15.37], [3.87, 3.43, 15.37], [3.87, 0.82, 16.23], [1.35, 4.4, 16.23], [0.0, 2.61, 17.21], [2.61, 0.0, 17.21], [1.79, 1.26, 18.19], [3.43, 3.96, 18.19], [0.82, 3.96, 19.04], [4.4, 1.26, 19.04], [2.61, 2.61, 20.02], [0.0, 0.0, 20.02], [3.96, 4.4, 21.0], [1.26, 0.82, 21.0], [1.25, 3.41, 21.84], [4.01, 1.74, 21.85], [2.66, 0.0, 22.83], [0.03, 2.57, 22.84], [4.3, 3.81, 23.73], [0.86, 1.36, 23.88], [3.44, 1.24, 24.66], [1.71, 3.9, 24.53], [5.05, 10.46, 26.02], [2.65, 2.66, 25.45], [1.51, 2.06, 26.7], [3.93, 3.44, 26.32], [0.89, 9.29, 7.8], [4.33, 6.39, 7.8], [2.61, 7.83, 8.81], [5.22, 5.23, 8.79], [3.93, 9.54, 9.69], [1.29, 6.13, 9.69], [1.25, 8.69, 10.6], [3.97, 6.97, 10.6], [2.61, 5.22, 11.54], [5.22, 7.83, 11.55], [4.4, 9.08, 12.53], [0.82, 6.58, 12.53], [3.43, 6.57, 13.42], [1.79, 9.09, 13.42], [0.0, 5.22, 14.39], [2.61, 7.83, 14.39], [1.35, 7.01, 15.37], [3.87, 8.65, 15.37], [3.87, 6.04, 16.23], [1.35, 9.63, 16.23], [0.0, 7.83, 17.21], [2.61, 5.22, 17.21], [1.79, 6.48, 18.19], [3.43, 9.18, 18.19], [0.82, 9.18, 19.04], [4.4, 6.48, 19.04], [2.61, 7.83, 20.02], [0.0, 5.22, 20.02], [3.96, 9.63, 21.0], [1.26, 6.04, 21.0], [1.28, 8.65, 21.98], [3.91, 7.06, 21.88], [2.58, 5.28, 22.81], [5.17, 7.84, 22.89], [4.4, 9.13, 23.84], [0.73, 6.49, 23.75], [3.46, 6.7, 24.92], [1.16, 8.42, 25.63], [-0.05, 5.17, 25.5], [2.55, 7.48, 26.25], [1.57, 5.97, 26.82], [3.26, 9.25, 26.64], [0.68, 2.21, 52.59], [0.68, 5.88, 52.59], [1.38, 9.26, 52.28], [1.49, 4.04, 52.08], [1.99, 7.32, 51.9], [1.99, 0.77, 51.9], [3.01, 2.73, 51.75], [3.02, 5.35, 51.75], [3.87, 0.21, 51.37], [3.87, 7.88, 51.36], [4.59, 6.02, 51.03], [4.59, 2.06, 51.04], [5.15, 9.26, 50.77], [0.4, 4.04, 50.53], [1.1, 0.66, 50.28], [1.11, 7.43, 50.27], [4.46, 2.21, 48.92], [4.45, 5.88, 48.93], [5.13, 9.27, 48.66], [0.26, 4.04, 48.49], [0.84, 7.27, 48.28], [0.83, 0.8, 48.28], [1.63, 2.68, 47.9], [1.63, 5.41, 47.89], [2.52, 0.2, 47.6], [2.52, 7.89, 47.59], [3.32, 6.01, 47.23], [3.31, 2.07, 47.24], [3.88, 9.27, 47.02], [4.23, 4.04, 46.9], [4.93, 0.65, 46.63], [4.92, 7.43, 46.64], [3.15, 2.21, 45.22], [3.15, 5.87, 45.22], [3.84, 9.26, 44.95], [4.2, 4.04, 44.83], [4.76, 7.29, 44.62], [4.76, 0.79, 44.62], [0.33, 2.67, 44.26], [0.33, 5.42, 44.26], [1.22, 0.2, 43.9], [1.21, 7.89, 43.9], [2.01, 6.01, 43.54], [2.01, 2.07, 43.54], [2.57, 9.27, 43.33], [2.93, 4.04, 43.2], [3.62, 0.65, 42.94], [3.62, 7.43, 42.94], [1.84, 2.21, 41.52], [1.84, 5.87, 41.52], [2.54, 9.26, 41.26], [2.89, 4.04, 41.14], [3.45, 7.29, 40.92], [3.45, 0.79, 40.92], [4.25, 2.67, 40.56], [4.25, 5.42, 40.56], [5.13, 0.2, 40.21], [5.13, 7.89, 40.2], [0.71, 6.01, 39.84], [0.7, 2.07, 39.85], [1.27, 9.27, 39.63], [1.62, 4.04, 39.51], [2.32, 0.65, 39.24], [2.31, 7.43, 39.25], [0.54, 2.21, 37.83], [0.53, 5.87, 37.83], [1.23, 9.26, 37.56], [1.58, 4.04, 37.44], [2.15, 7.29, 37.23], [2.14, 0.79, 37.23], [2.94, 2.67, 36.87], [2.94, 5.42, 36.87], [3.82, 0.2, 36.51], [3.82, 7.89, 36.51], [4.62, 6.01, 36.15], [4.61, 2.07, 36.15], [-0.04, 9.27, 35.94], [0.31, 4.04, 35.82], [1.01, 0.65, 35.55], [1.0, 7.43, 35.55], [4.45, 2.21, 34.13], [4.45, 5.87, 34.13], [5.14, 9.26, 33.87], [0.27, 4.04, 33.75], [0.84, 7.29, 33.53], [0.83, 0.79, 33.53], [1.64, 2.67, 33.2], [1.64, 5.42, 33.19], [2.51, 0.17, 32.82], [2.53, 7.9, 32.84], [3.31, 6.06, 32.47], [3.3, 2.02, 32.5], [3.92, 9.25, 32.23], [4.22, 4.05, 32.14], [4.94, 0.62, 31.85], [4.97, 7.46, 31.8], [3.12, 2.17, 30.5], [3.11, 5.92, 30.49], [3.8, 9.25, 30.16], [4.19, 4.04, 30.12], [4.81, 7.31, 29.72], [4.82, 0.87, 29.79], [0.36, 2.69, 29.55], [0.29, 5.43, 29.49], [1.18, 0.19, 28.94], [1.16, 7.98, 28.95], [2.07, 5.84, 28.85], [2.14, 2.12, 28.83], [2.69, 9.4, 28.58], [2.81, 4.02, 28.62], [3.63, 0.79, 28.2], [3.51, 7.26, 28.04]], "largest_force_eV_per_A": 0.052}, "notes_on_the_results": {"warnings": ["The joined cell has rearranged, moving an atom of O in CaWO₄ by 1.3 Å, and another search could end elsewhere."]}, "run_times": ["structure search with the learned potential PET-MAD and D3 (196 atoms): 483 s on 16 vCPUs (AMD EPYC).", "r²SCAN+rVV10 potentials and edges of a bulk crystal in our DFT code, 2 runs (12 to 16 atoms): 6 to 8 s each on 16 vCPUs (AMD EPYC, Intel Xeon).", "HSE06 band edges of a bulk crystal in our DFT code, 2 runs (12 to 16 atoms): 13 to 14 s each on 16 vCPUs (AMD EPYC).", "r²SCAN+rVV10 relaxation of a slab in our DFT code, 3 runs (84 to 196 atoms): 71 to 1,232 s each on 16 vCPUs (AMD EPYC, Intel Xeon).", "r²SCAN+rVV10 single point of a slab in our DFT code, 3 runs (84 to 196 atoms): 32 to 284 s each on 16 vCPUs (AMD EPYC)."]}